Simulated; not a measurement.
{"formula": "Ba8CaB6N12", "space_group": "Pm-3m", "property": "surface energy and band edges", "of": {"face": "(2 1 1)", "terminations": ["2 N (out of 6 N), with Ba at 0.95 Å beneath it as cut", "4 N (out of 6 N), with Ba4B4 at 0.55 Å beneath it as cut"]}, "method": {"name": "r²SCAN on a slab", "program": "dft"}, "notes": ["The cut shares one plane's atoms unevenly between the two sides, and a face that ends in a whole plane can have very different values.", "The cut breaks 15.6 Ba–N (2.77 to 2.97 Å) and 2.6 Ca–N (2.60 Å) bonds per nm², for the two new faces together.", "The slab's two sides differ, so its energy and stress are their means, and any pair of numbers is in the order of the terminations.", "The slab is bare and stoichiometric. A learned potential (PET-OMat) chose its cut.", "The remaining notes are on the crystal's structure and ground state.", "The gap in r²SCAN is typically 20 to 30% too narrow, by our tests."], "caution": "Some of these results are doubtful; see the notes after them.", "values": {"mean_surface_energy_J_per_m2": null, "ionisation_energy_eV": null, "electron_affinity_eV": null}, "structure": {"cell": {"a": 7.914}, "sites": [["Ba", "8g", 0.2613, 0.2613, 0.2613], ["Ca", "1a", 0, 0, 0], ["B", "3c", 0, 0.5, 0.5], ["B", "3d", 0.5, 0, 0], ["N", "6e", 0.3286, 0, 0], ["N", "6f", 0.1691, 0.5, 0.5]], "relaxed_in": "r²SCAN", "starting_structure": "a guess, made by putting other elements into another crystal's structure, and relaxing or resizing it with learned potentials", "slab": {"atoms": 162, "thickness_A": 19.4, "surface_cell": {"a": 11.19, "b": 13.71, "gamma": 90.0}}}, "ground_state": {"method": "r²SCAN", "program": "dft", "energy_above_hull_meV_per_atom": 3, "magnetic_order": "none"}, "notes_on_the_results": {"notes": ["Those differ slightly, which adds to the error of any difference between the runs, and can by itself fail a check.", "As cut, the slab has an electric field inside, from a polar cut or from charge that passes between its sides, and it wasn't relaxed. Another termination of this face needn't have one. Such a field tilts a slab's levels, and makes its energy depend on its thickness. So its figures are unreliable, and none is given as a value."], "on_the_method": {"known_error": "None applies, since it gives no value."}}, "run_times": {"this_property": ["The learned potential PET-OMat, first guess at the structure, which DFT may not use (27 atoms): 10 s on 4 vCPUs (AMD EPYC).", "The learned potential PET-OMat, screening and relaxations of candidate slabs, 7 runs: from 1.9 min (at most 128 atoms, 1 face) to 11 min (at most 128 atoms, 6 faces) on 16 vCPUs, summing to 33 min.", "r²SCAN single point, 22 runs: from 22 s (27 atoms, 441 k-points) to 15 min (162 atoms, 25 k-points, cell with vacuum) on 16 vCPUs (Intel Xeon), summing to 1.7 h.", "r²SCAN single point, 6 runs (27 atoms): from 18 s (24 k-points) to 32 s (32 k-points) on 4 vCPUs (Intel Xeon), summing to 2.6 min.", "r²SCAN single point, 2 runs (81 atoms, cell with vacuum): 2.2 min (9 k-points) and 8.4 min (49 k-points) on 16 vCPUs (Intel Xeon).", "r²SCAN single point with band energies (27 atoms, 3×3×3 k-mesh, bands at 1 k-point): 17 s on 4 vCPUs (Intel Xeon).", "HSE06 single point (27 atoms, 3×3×3 k-mesh): 13 s on 16 vCPUs (Intel Xeon).", "Together these used 39 vCPU-hours.", "These runs were for 9 cuts of its faces together."]}}